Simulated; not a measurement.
{"formula": "Fr3MgH5", "space_group": "I4/mcm", "property": "Bader charges", "method": {"name": "r²SCAN+rVV10, with Bader's analysis of the density", "program": "our DFT code", "known_error": "In our tests on over 100 crystals, our DFT code's and VASP's mean charges of an element differed by 0.01 e in the median, and by about 0.3 e at most, in perchlorates, where our DFT code's match a calculation with all the electrons."}, "notes": ["Sites are numbered by element in the order of the structure's list, and are given only where an element's atoms differ by 0.05 e or more.", "A Bader charge is not an oxidation state: in a salt it's usually smaller, and in an alloy it also counts how the atoms share the space.", "Our own script averages the atoms' charges, and gives any maximum of the density on a bond between two like atoms of a non-metal or metalloid to those atoms.", "The values leave out spin–orbit coupling.", "The remaining notes are on the crystal's structure and ground state.", "Nearly all the compounds of Fr from which the hull is built are copies of like elements' compounds, so a missing competing phase is likelier than usual.", "The gap in r²SCAN+rVV10 is typically 20 to 30% too narrow, by our tests."], "values": {"mean_charges_e": {"Fr": 0.78, "Mg": 1.6, "H": -0.79}, "charges_of_unlike_sites_e": {"H1": -0.75, "H2": -0.8}, "mean_basin_volumes_Å3": {"Fr": 43.0, "Mg": 7.1, "H": 17.7}}, "structure": {"cell": {"a": 8.373, "c": 12.809}, "sites": [["Fr", "4a", 0, 0, 0.25], ["Fr", "8h", 0.1796, 0.6796, 0], ["Mg", "4b", 0, 0.5, 0.25], ["H", "4c", 0, 0, 0], ["H", "16l", 0.1259, 0.6259, 0.3357]], "relaxed_in": "r²SCAN+rVV10", "starting_structure": "a guess, made by putting other elements into another crystal's structure, with its cell estimated from like compounds, by learned potentials and a fit to DFT's volumes"}, "ground_state": {"method": "r²SCAN+rVV10", "program": "our DFT code", "energy_above_hull_meV_per_atom": 0, "magnetic_order": "none"}, "run_times": {"this_property": ["Our DFT code, r²SCAN+rVV10 single point with Bader charges (18 atoms, 5×5×5 k-mesh): 23 s on 16 vCPUs (Intel Xeon)."]}}